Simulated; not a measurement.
{"formula": "CaGa2As2", "space_group": "P6_3/mmc", "property": "Seebeck coefficient against doping and temperature", "of": {"carriers": "holes"}, "method": {"name": "Boltzmann equation at a constant relaxation time, on r²SCAN's bands with spin–orbit coupling", "program": "The DFT code and BoltzTraP2 26.3.1", "known_error": "In our tests on 18 doped crystals with gaps under 1 eV in r²SCAN, it missed 76 measured coefficients by 24 μV/K in the median, and nine in ten by under 100. Our checks add no k-points between the lines that a note describes, so a value can occasionally be off by several times what they show, above all where many bands cross near an edge, as in a supercell."}, "notes": ["The undoped values hang on the gap, and the coefficient above all on the assumption that electrons and holes have the same relaxation time. At 300 K they hold only for a perfect crystal, since a real one's defects can outnumber so few carriers.", "Each mass is that of one parabolic band with as many holes and the same conductivity or Seebeck coefficient. Those are of the holes alone, and count the undoped crystal's own among them.", "The values without an axis are for grains of all orientations side by side.", "While one sign of carrier conducts, the coefficient depends on how the relaxation time changes with energy, and not on its length. The second set of values has scattering in proportion to the density of states, which in doped crystals missed measurements by more, nearly always falling short, and sometimes had the wrong sign.", "The highest power factor is sought among the dopings of 10¹⁷ to 10²¹ per cm³ that give the coefficient the carriers' own sign, and leave the Fermi level within 0.5 eV of the gap.", "Doping only moves the Fermi level in the static crystal's bands, which is crude at 10²¹ per cm³. Phonon drag and polarons are left out, and whether the crystal can be so doped or so heated isn't calculated."], "caution": "Some of these results are doubtful; see the notes after them.", "values": {"net_doping_per_cm3": [1e+18, 1e+19, 1e+20, 1e+21], "seebeck_coefficient_microvolt_per_K": {"300 K": [268, 108, 34, null], "600 K": [148, 181, 68, null], "900 K": [25, 146, 99, null]}, "seebeck_coefficient_with_scattering_by_density_of_states_microvolt_per_K": {"300 K": [null, null, 9, null], "600 K": [216, null, 21, null], "900 K": [154, 139, 38, null]}, "seebeck_coefficient_by_axis_microvolt_per_K": {"a": {"300 K": [278, 119, 40, null], "600 K": [2, 190, 79, null], "900 K": [-134, 73, 113, null]}, "c": {"300 K": [null, null, 31, null], "600 K": [222, 177, 62, null], "900 K": [142, 183, 92, null]}}, "conductivity_over_relaxation_time_1e18_per_ohm_m_s": {"300 K": [null, 1.8, 11, null], "600 K": [0.37, 1.6, 11, null], "900 K": [1.3, 1.9, 10, null]}, "conductivity_over_relaxation_time_by_axis_1e18_per_ohm_m_s": {"a": {"300 K": [0.076, 0.69, 5.5, null], "600 K": [0.19, 0.66, 5.4, null], "900 K": [0.83, 0.94, 5.3, null]}, "c": {"300 K": [null, 4.0, 22, null], "600 K": [0.74, 3.5, 21, null], "900 K": [2.2, 3.7, 20, null]}}, "undoped_seebeck_coefficient_microvolt_per_K": {"300 K": null, "600 K": 38, "900 K": 2}, "undoped_seebeck_coefficient_with_scattering_by_density_of_states_microvolt_per_K": {"300 K": 391, "600 K": 208, "900 K": 152}, "undoped_seebeck_coefficient_by_axis_microvolt_per_K": {"a": {"300 K": -169, "600 K": -148, "900 K": -161}, "c": {"300 K": null, "600 K": 162, "900 K": 130}}, "undoped_conductivity_over_relaxation_time_1e18_per_ohm_m_s": {"300 K": 0.01, "600 K": 0.31, "900 K": 1.3}, "undoped_conductivity_over_relaxation_time_by_axis_1e18_per_ohm_m_s": {"a": {"300 K": 0.0057, "600 K": 0.19, "900 K": 0.84}, "c": {"300 K": null, "600 K": 0.56, "900 K": 2.1}}, "undoped_carriers_of_each_sign_per_cm3": {"300 K": 3.1e+16, "600 K": 1.2e+18, "900 K": 5.6e+18}, "fermi_level_below_the_valence_band_top_eV": {"300 K": [-0.01, 0.08, 0.31, null], "600 K": [-0.06, 0.05, 0.3, null], "900 K": [-0.05, 0.01, 0.28, null]}, "conductivity_mass_in_electron_masses": {"300 K": [null, 0.16, 0.26, null], "600 K": [0.17, 0.18, 0.26, null], "900 K": [0.2, 0.21, 0.28, null]}, "seebeck_mass_in_electron_masses": {"300 K": [null, 0.18, 0.25, null], "600 K": [0.19, 0.2, 0.25, null], "900 K": [0.21, 0.22, 0.26, null]}, "highest_power_factor_over_relaxation_time_1e10_W_per_m_K2_s": {"300 K": null, "600 K": 5.7, "900 K": 10}, "doping_at_that_power_factor_per_cm3": {"300 K": null, "600 K": 2e+19, "900 K": 7e+19}, "seebeck_coefficient_at_that_power_factor_microvolt_per_K": {"300 K": null, "600 K": 131, "900 K": 114}, "gap_of_these_bands_eV": 0.25}, "structure": {"cell": {"a": 3.975, "c": 16.729}, "sites": [["Ca", "2a", 0, 0, 0], ["Ga", "4f", "1/3", "2/3", 0.1769], ["As", "4f", "1/3", "2/3", 0.6153]], "relaxed_in": "r²SCAN", "starting_structure": "a guess, made by putting other elements into another crystal's structure, and relaxing or resizing it with learned potentials"}, "ground_state": {"method": "r²SCAN", "program": "dft", "energy_above_hull_meV_per_atom": 0, "magnetic_order": "none"}, "notes_on_the_results": {"notes": ["The undoped crystal's own electrons and holes change the coefficient by 10 μV/K or more up to 10¹⁸ per cm³ at 600 K and up to 10¹⁹ at 900 K, and the second set's often at heavier doping and lower temperature too. Those values hang on the gap, and on giving electrons and holes the same relaxation time. r²SCAN usually makes a gap too narrow. HSE06 gives these bands a gap of 0.47 eV.", "The bands have a gap of 0.25 eV, against a gap of 0.27 eV without spin–orbit coupling.", "The sums count the calculated bands' states within 1.2 eV of the band edges, with BoltzTraP2's limit on the Fermi function's argument (fd._FD_XMAX) set to 60. For the second set, our script finds the mean squared velocity at each energy in bins of 0.005 meV, on up to eight randomly shifted k-meshes.", "BoltzTraP2 interpolated the bands from 247 k-points that symmetry leaves distinct, and misses further points near the edges by about 1 meV. The crystal's lattice planes lie up to 16.7 Å apart, so each k-point near a band edge was put on a line of 12 across the zone, at right angles to those planes. As a check, the sums were repeated with lines of half as many, and with a Fourier series that is smoother from one line to the next, and on a coarser mesh of the interpolated bands, each time with other random shifts. That changes the given tables of Seebeck coefficients and conductivities by 5% or less, with a coefficient's size taken as at least 86 μV/K and at most 500. Any that it changes by over 5%, or doesn't give, is null, as is an axis's coefficient wherever its conductivity is. So is any mass or power factor that rests on one, or itself changes by over 10%, or whose best doping isn't settled.", "A Seebeck coefficient is also null where the Fermi level would lie over 0.5 eV beyond the gap, which wasn't calculated.", "The remaining notes are on the crystal's structure and ground state.", "In r²SCAN, a gap as narrow as this crystal's is often half the real one, or less."]}, "run_times": {"this_property": ["r²SCAN+SOC single point with band energies, 4 runs (10 atoms, 128 k-points): from 10 s (bands at 10 k-points) to 31 s (bands at 70 k-points) on 16 vCPUs, summing to 63 s.", "r²SCAN+SOC single point with band energies (10 atoms, 128 k-points, bands at 166 k-points): 98 s on 16 vCPUs (Intel Xeon).", "BoltzTraP2, band interpolation and Boltzmann transport, 4 runs (10 atoms, 8 bands): from 25 s to 63 s (both of those: 247 irreducible k-points) on 4 vCPUs (AMD EPYC), summing to 2.8 min.", "Together these used 54 vCPU-minutes."]}}